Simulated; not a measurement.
{"film": "amorphous Ga–Zn oxide (Ga:Zn = 1:1)", "defect": "a doubly ionised oxygen vacancy", "series": "Oxygen vacancies in whole cells of amorphous In–Ga–Zn oxides, from film to film", "method": "Plane-wave PAW DFT in our DFT code, at the one k-point (¼, ¼, ¼) and at the film's own fixed lattice. r²SCAN found the structures, with the middle of a smooth cutoff at 330 eV in the searches and then at 540 eV. HSE06, DD-PBE0 and HISS are single points at those structures, at 510 eV. DD-PBE0 has 1/ε∞ = 0.306 of exact exchange, by the film's calculated ε∞, and HISS is a double range-separated hybrid. An even number of electrons was relaxed without spin, and then tested for a lower magnetic state in r²SCAN, but not in the hybrids. \"HSE06, relaxed\" has each structure converged again in HSE06. The search alone was at the k-point (½, ½, ½). A site is named by the metals about its O in the perfect film. A vacancy's site is the O's place that is left over when all O are matched to those by the least movement. The vacancy was relaxed at every O, and again with each near O halfway into it. Further starts came from a learned potential, which relaxed nine hard shakes at every O, and annealed the 16 lowest sites for 16 ps at up to 900 K. The neutral vacancy was relaxed at every O and about the lowest ionised forms, with metals drawn together, but had no anneal of its own, which may raise the level. A neutral form counts only if it keeps its electrons, though one that gives them to the conduction band may lie lower. A minimum or a hop wasn't kept if its atoms that move over 0.5 Å (16 or more, for a neutral form) form a chain across the cell, and so join their own images. A glass can relax for good when it's disturbed. So at low or limiting minima the defect was undone and the film relaxed, and any gain of over 0.05 eV was added back there, and at each minimum that is nearer to that film than to the first. That test can miss a gain, so a low site may still owe some of its depth to one. It can also find a gain that a form hadn't taken, which puts that form too high. A vacancy's O was put back in its own place and in other holes, 24 of them for the lowest sites. Hops between those minima were then tried in rounds, the likeliest to carry the flow first, by nudged elastic bands, and each saddle was converged and relaxed down both sides. It gets the lesser of their gains, and lies no lower than either. A converged elastic band also joins its own ends, at its top, and a low one that failed to was run longer, with twice the images. A band can step over a narrow saddle or a gain, or pass through a minimum or a hop that spans the cell, and so may join its ends too low. A minimum's chain across the cell was counted from the first film. But once the search had ended, up to two refused minima of charge +2 were tested further, if they lay over 0.05 eV under the lowest and had no chain as counted from a film that had relaxed for good. Each was kept if it stayed that low after more tests for a gain, and also after allowing for its change against plain vacancies in a cell four times as large. A gain that those tests found was also added back at any kept minimum that is nearer to its film than to every earlier one. The long-range barrier is the top of the lowest way that was found from a site to its own periodic image, over the cell's lowest site, without the zero-point energy. The diffusivity D is that of one defect in equilibrium on the whole periodic network, as the mean of three axes. The search aims at the lowest way in any direction, so D is often that of one channel, which repeats from cell to cell. Rates are from harmonic transition-state theory with quantum modes and no thermal expansion, times Skodje and Truhlar's tunnelling factor for a parabolic barrier. A prefactor is one saddle's rate divided by exp(−barrier/kT), so it includes the zero-point energy, which the barrier leaves out. Every method's rate has r²SCAN's prefactor, in which any other mode within 15 cm⁻¹ of zero counts as 15. The modes are the whole cell's, at the search's settings. A site's share of the time includes its vibrations' free energy, and a rate from the lowest site counts only for that site's share. Only the sites and saddles that matter most were converged at 540 eV, and have their own hybrids and modes. The rest keep the search's energies, moved as those moved on average, though a hybrid can reorder them by a few tenths of an eV. A linear fit of ours, of the hybrids' energies to interatomic distances, then picked any further minima of charge +2 that a hybrid might put under the lowest, and up to three of those were converged too. One was passed over if it lay in another relaxed film, or if its own or a neighbour's undoing showed a gain in r²SCAN, or by that fit one of over half its depth in a hybrid. No value is the fit's. It also picked saddles to converge, where their assumed heights made a hybrid's way across seem too low or too high. A step's free energy is never taken as lower than that of either end. Where unconverged minima more than halved D in that way, the weightiest were converged too. A missed hop would make D too low, and a missed deeper site too high. A real film also has rarer and deeper sites than one cell, and other defects that trap, so fewer defects should move more slowly there. A formation energy has the Fermi level at the same method's conduction edge, with the atoms at rest, counts O from ½O₂ and H from ½H₂, and has Kumagai and Oba's correction for a charge's images, as the mean over the cell's converged structures at that charge. The level is the Fermi level at which the lowest forms that were found at the two charges tie, wherever they lie in the cell. It's counted from that edge, so one in the gap is negative. D is the vacancy's, as the net flow of O that it carries, and not a tracer's. D at the edge is for the Fermi level at the conduction edge, if the ionised vacancy freely becomes the cell's lowest neutral one, which is assumed not to move. That one's hops would raise it, and a lower neutral form would lower it. It leaves out the charge +1, and the change in vibrations between those two. In, Ga and Zn count as bonded to O within 2.65, 2.35 and 2.5 Å, and to H within 2.45, 2.2 and 2.25. A bond to O is broken or made if it passes that by 0.15 Å on both sides.", "film's_making": "The film is modelled by 8 cubic, periodic and stoichiometric cells of 162 atoms, with no surface and no hydrogen of their own. A learned potential cooled each from a melt, at 10 K/ps from 1,900 to 700 K, at no pressure. r²SCAN relaxed the cells to zero pressure, though a cube keeps a shear stress of about 1 GPa, and aged them: it put a vacancy (neutral, and +2) or a proton at each O, or a hydride beside each metal atom, relaxed, undid that and relaxed again, and kept any form that was over 0.04 eV lower with no O–O or metal–metal bond. A wider search can still find lower ones. A sputtered or ALD film isn't made so, and its structure may differ.", "known_errors": "An ionised vacancy's change fills much of so small a cell, so one cell's figures are rough. In six cells of different compositions, r²SCAN's search went on with more starts at every O, about 65% more hops and a longer anneal at 1,000 K. That found a lower way across in three, by 0.10 to 0.32 eV, and moved the barrier by 0.13 eV (root mean square; 9%) and D at 300 °C by 0.9 of a decade. In 12 cells the lowest site and the two weightiest saddles were converged again in a cell eight times as large, in r²SCAN at the lower cutoff and with no new search. The heights of 19 saddles moved by 0.27 eV (root mean square; 19% of the mean barrier), and by up to 0.8, while 5 didn't converge. None of those cells was of lowered density. A minimum that is nearer to several relaxed films than to the first takes the greatest of their gains, which may be too much. At the search's own sites every method takes r²SCAN's gain, which the lowest has in about a third of the cells. Some of a site's depth in a hybrid may be a gain of the film's that r²SCAN lacks. The remaining tests were of single hops in such films. At the full cutoff and with opposite finite differences, 12 hops' r²SCAN prefactors moved by 0.08 of a decade (root mean square; 20%), but the harmonic approximation itself wasn't tested. At the same structures, 31 r²SCAN barriers differed in VASP by 0.05 eV (root mean square; 6%). Against the RPA at the same structures, 36 barriers of defects with H were on average 12% lower in r²SCAN, and 7 to 8% in HSE06 and DD-PBE0, while HISS's scattered by 12%. For 24 of bare vacancies, the root mean square difference was 5% in HSE06 and DD-PBE0, 10% in r²SCAN and 14% in HISS.", "lab_check": "We found no measured barrier or rate that is known to be this defect's, so these values are unchecked. Models of films' anneals and transistors' drift that were built on like calculations have missed their tests against measurements.", "cell": {"name": "cell 8", "atoms": "Ga36 Zn36 O90", "side_Å": 12.65, "film's_density_g/cm³": 5.17, "defects_per_cm³": "5e+20"}, "search": "692 relaxations and 630 tried hops gave 623 minima and 335 saddles that were kept. Of those, 3 sites and 10 tops were converged at 540 eV and kept, which in r²SCAN at 300 °C have 97% of the defect's time and 93% of the resistance. The main ones are given.", "lowest_sites": [{"site": "O 89 (GaZn3)", "film's_change": {"furthest_move": "O by 1.31 Å", "move_over_0.5_Å": "3 O and 1 Zn", "bonds_broken": "3 Zn–O", "bonds_made": "3 Zn–O"}, "over_the_lowest_eV": {"r²SCAN": 0.0, "HSE06": 0.0, "DD-PBE0": 0.0, "HISS": 0.0, "HSE06, relaxed": 0.0}, "share_of_the_defect's_time_in_r²SCAN": {"100 °C": "98%", "400 °C": "71%"}}, {"site": "O 89 (GaZn3)", "film's_change": {"furthest_move": "O by 1.32 Å", "move_over_0.5_Å": "4 O and 2 Zn", "bonds_broken": "1 Ga–O and 4 Zn–O", "bonds_made": "4 Zn–O"}, "over_the_lowest_eV": {"r²SCAN": 0.19, "HSE06": 0.19, "DD-PBE0": 0.19, "HISS": 0.18, "HSE06, relaxed": 0.18}, "share_of_the_defect's_time_in_r²SCAN": {"100 °C": "2%", "400 °C": "17%"}}], "lowest_way_across_in_r²SCAN": {"steps": 21, "sites": "O 149 (Ga2Zn2), O 124 (Ga2Zn), O 125 (Ga2Zn), O 76 (Ga3), O 121 (Ga2Zn2), O 76 (Ga3), O 108 (Ga2Zn2), O 129 (Ga2Zn2), O 98 (GaZn3), O 149 (Ga2Zn2)"}, "limiting_steps": [{"step": "O moves into the vacancy", "top": "a saddle", "sites": ["Ga2Zn", "Ga2Zn2"], "O_moves_Å": 1.65, "film's_change": {"furthest_move": "O by 1.94 Å", "move_over_0.5_Å": "6 O and 1 Zn", "bonds_broken": "3 Ga–O and 2 Zn–O", "bonds_made": "4 Ga–O and 1 Zn–O"}, "moving_O's_metals": "Ga at 1.79 Å (4 O), Zn at 1.95 Å (4 O), Zn at 1.98 Å (4 O)", "atoms_within_3.5_Å_of_the_moving_O_xyz": "O 0.00 0.00 0.00; Ga 1.06 1.40 0.37; Zn 1.03 -1.65 0.13; Zn -1.93 -0.42 -0.02; Ga 1.11 0.01 -2.34; O 1.72 1.49 -1.37; O -0.13 -2.14 1.59; O -1.59 -2.04 -1.06; Ga -0.78 -0.80 2.68; O 1.67 -1.75 -1.68; O 0.24 2.76 1.25; O -2.89 1.26 -0.03; O 2.78 1.14 1.15; O -2.46 -0.31 2.05; O 0.19 0.62 3.34; O 2.58 -1.77 1.39; O -0.39 -0.11 -3.47", "imaginary_wavenumber_cm⁻¹": 105, "over_the_lowest_site_eV": {"r²SCAN": 2.26, "HSE06": 2.32, "DD-PBE0": 2.38, "HISS": 2.58, "HSE06, relaxed": 2.32}, "prefactor_from_r²SCAN's_lowest_site_THz": {"100 °C": 2200.0, "200 °C": 1800.0, "300 °C": 1600.0, "400 °C": 1500.0}, "share_of_the_network's_resistance_in_r²SCAN": {"100 °C": "60%", "400 °C": "49%"}, "sets_the_barrier_in": ["HSE06", "DD-PBE0", "HISS", "HSE06, relaxed"]}, {"step": "O moves into the vacancy", "top": "a saddle", "sites": ["GaZn3", "Ga2Zn2"], "O_moves_Å": 2.18, "film's_change": {"furthest_move": "O by 2.18 Å", "move_over_0.5_Å": "7 O and 4 Zn", "bonds_broken": "1 Ga–O and 6 Zn–O", "bonds_made": "1 Ga–O and 6 Zn–O"}, "moving_O's_metals": "Ga at 1.76 Å (4 O), Zn at 1.87 Å (4 O)", "atoms_within_3.5_Å_of_the_moving_O_xyz": "O 0.00 0.00 0.00; Ga 0.53 0.44 1.62; Zn 0.06 0.68 -1.74; Ga -1.76 2.02 0.33; O 0.08 -1.12 2.48; O -0.61 2.05 1.82; O -1.11 2.18 -1.38; Zn 2.56 -0.82 -1.12; O 1.45 -2.37 -0.87; O -0.01 -0.92 -2.84; Ga -0.17 -2.41 -1.76; O 2.15 0.98 -1.97; O 2.02 1.39 2.09; O -1.90 -2.36 -1.24; Zn -1.78 -1.32 2.48", "imaginary_wavenumber_cm⁻¹": 164, "over_the_lowest_site_eV": {"r²SCAN": 2.27, "HSE06": 2.29, "DD-PBE0": 2.31, "HISS": 2.28, "HSE06, relaxed": 2.29}, "prefactor_from_r²SCAN's_lowest_site_THz": {"100 °C": 6100.0, "200 °C": 7100.0, "300 °C": 7800.0, "400 °C": 8200.0}, "share_of_the_network's_resistance_in_r²SCAN": {"100 °C": "34%", "400 °C": "15%"}, "sets_the_barrier_in": ["r²SCAN"], "notes": ["Here or in a minimum beside it the film itself has relaxed for good, for which 0.17 eV, from the search, was added to every method's energy."]}, {"step": "the film rearranges about the defect", "top": "a saddle", "sites": ["Ga2Zn2"], "O_moves_Å": 1.14, "film's_change": {"furthest_move": "O by 1.14 Å", "move_over_0.5_Å": "4 O and 3 Zn", "bonds_broken": "2 Ga–O and 4 Zn–O", "bonds_made": "1 Ga–O and 4 Zn–O"}, "moving_O's_metals": "Ga at 1.90 Å (4 O), Ga at 1.96 Å (4 O), Zn at 1.96 Å (4 O)", "atoms_within_3.5_Å_of_the_moving_O_xyz": "O 0.00 0.00 0.00; Ga 0.32 -1.34 1.31; Ga -1.42 -0.64 -1.19; Zn 1.57 0.79 -0.88; Ga -0.31 1.78 1.73; O -1.18 -2.27 0.87; O -1.22 0.84 -2.31; O -0.99 0.32 2.56; O 2.64 0.68 0.75; Zn -1.27 2.39 -1.20; O 1.89 -2.18 0.71; O -1.86 2.24 0.91; O 0.88 2.66 -1.51; O -3.13 -0.39 -0.70; O 0.97 -1.21 3.08", "imaginary_wavenumber_cm⁻¹": 73, "over_the_lowest_site_eV": {"r²SCAN": 2.12, "HSE06": 2.24, "DD-PBE0": 2.34, "HISS": 2.56, "HSE06, relaxed": 2.24}, "prefactor_from_r²SCAN's_lowest_site_THz": {"100 °C": 8000.0, "200 °C": 6100.0, "300 °C": 5200.0, "400 °C": 4700.0}, "share_of_the_network's_resistance_in_r²SCAN": {"100 °C": "0%", "400 °C": "7%"}}], "long-range_barrier_eV": {"r²SCAN": 2.27, "HSE06": 2.32, "DD-PBE0": 2.38, "HISS": 2.58, "HSE06, relaxed": 2.32}, "its_range_across_methods": {"eV": 0.3, "percent_of_their_mean": 13}, "that_barrier_plus_the_lowest_site's_formation_energy_eV": {"r²SCAN": 4.63, "HSE06": 4.99, "DD-PBE0": 6.15, "HISS": 6.14, "HSE06, relaxed": 5.02}, "plainly_relaxed_vacancies_over_the_lowest_site_in_r²SCAN_eV": {"least": 0.35, "median": 2.35}, "level_(+2/0)_between_the_lowest_forms,_from_the_conduction_edge_eV": {"r²SCAN": 0.4, "HSE06": 0.15, "DD-PBE0": -0.34, "HISS": -0.11, "HSE06, relaxed": 0.14}, "diffusivity": {"100 °C": {"log10_of_D_in_cm²/s": {"r²SCAN": -29.6, "HSE06": -30.3, "DD-PBE0": -31.2, "HISS": -33.8, "HSE06, relaxed": -30.3}, "range_in_decades": 4.2, "log10_of_D_at_the_edge": {"r²SCAN": -29.6, "HSE06": -30.3, "DD-PBE0": -40.5, "HISS": -36.8, "HSE06, relaxed": -30.3}}, "200 °C": {"log10_of_D_in_cm²/s": {"r²SCAN": -23.2, "HSE06": -23.8, "DD-PBE0": -24.5, "HISS": -26.5, "HSE06, relaxed": -23.8}, "range_in_decades": 3.3, "log10_of_D_at_the_edge": {"r²SCAN": -23.2, "HSE06": -23.8, "DD-PBE0": -31.8, "HISS": -28.9, "HSE06, relaxed": -23.8}}, "300 °C": {"log10_of_D_in_cm²/s": {"r²SCAN": -19.1, "HSE06": -19.6, "DD-PBE0": -20.2, "HISS": -21.9, "HSE06, relaxed": -19.6}, "range_in_decades": 2.8, "log10_of_D_at_the_edge": {"r²SCAN": -19.1, "HSE06": -19.6, "HSE06, relaxed": -19.6}}, "400 °C": {"log10_of_D_in_cm²/s": {"r²SCAN": -16.2, "HSE06": -16.7, "DD-PBE0": -17.2, "HISS": -18.6, "HSE06, relaxed": -16.7}, "range_in_decades": 2.3, "log10_of_D_at_the_edge": {"r²SCAN": -16.2, "HSE06": -16.7, "DD-PBE0": -22.2, "HISS": -20.1, "HSE06, relaxed": -16.7}}}, "Arrhenius_fit_of_D": {"activation_energy_eV": {"r²SCAN": 2.23, "HSE06": 2.27, "DD-PBE0": 2.33, "HISS": 2.53, "HSE06, relaxed": 2.27}, "log10_of_D0_in_cm²/s": {"r²SCAN": 0.4, "HSE06": 0.3, "DD-PBE0": 0.3, "HISS": 0.3, "HSE06, relaxed": 0.3}}, "notes": ["The defect was undone at 74 minima of charge +2, and gains of up to 0.17 eV were added back at 167 of all 623.", "In the search's r²SCAN a refused minimum lay 0.09 eV (4% of the long-range barrier) under the lowest site, in a film that had relaxed for good, with the gain that was then known added back. It wasn't kept, as after further tests for a gain it lay 0.09 eV under, and then rose by 0.17 in a cell four times as large."], "run_times": ["rough r²SCAN relaxations of a search, in our DFT code, 236 runs (162 atoms): 37 to 1,994 s each on 4 vCPUs (AMD EPYC, Intel Xeon).", "rough r²SCAN searches for saddles, from guesses or nudged elastic bands, with their descents, in our DFT code, 630 runs (161 atoms): 82 to 4,230 s each on 4 vCPUs (AMD EPYC, Intel Xeon).", "rough r²SCAN nudged elastic bands with twice the images, and their saddles and descents, in our DFT code, 3 runs (161 atoms): 717 to 2,762 s each on 8 vCPUs (AMD EPYC, Intel Xeon).", "rough r²SCAN relaxations of a search, in our DFT code, 34 runs (162 atoms): 30 to 581 s each on 8 vCPUs (AMD EPYC, Intel Xeon).", "rough r²SCAN relaxations in a cell four times as large, in our DFT code, 6 runs (647 to 648 atoms): 130 to 291 s each on 16 vCPUs (AMD EPYC, Intel Xeon).", "r²SCAN relaxation and single point, in our DFT code, 3 runs (161 atoms): 162 to 779 s each on 8 vCPUs (AMD EPYC, Intel Xeon).", "single points in HSE06, DD-PBE0, HISS, with the search for lower states, in our DFT code, 10 runs (161 atoms): 38 to 54 s each on one H100.", "HSE06 relaxation and single point, in our DFT code, 3 runs (161 atoms): 24 to 29 s each on one H100.", "the whole cell's rough r²SCAN force constants, by finite differences, in our DFT code, 12 runs (161 atoms): 108 to 154 s each on one H100.", "r²SCAN saddle search and single point, in our DFT code, 10 runs (161 atoms): 175 to 885 s each on 8 vCPUs (AMD EPYC, Intel Xeon).", "HSE06 saddle search and single point, in our DFT code, 7 runs (161 atoms): 24 to 35 s each on one H100.", "single points in HSE06, DD-PBE0, HISS, with the search for lower states, in our DFT code, 3 runs (161 atoms): 608 to 763 s each on 16 vCPUs (AMD EPYC).", "the whole cell's rough r²SCAN force constants, by finite differences, in our DFT code (161 atoms): 2,057 s on 16 vCPUs (AMD EPYC).", "HSE06 saddle search and single point, in our DFT code, 3 runs (161 atoms): 554 to 1,112 s each on 16 vCPUs (AMD EPYC, Intel Xeon).", "the molecule O₂ in each method, in our DFT code (2 atoms): 79 s on one H200."]}